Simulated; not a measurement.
{"series": "Local modes of N_P–S_P(+1) across hosts", "what_changes": "the host", "about": "These values are gathered from the members' own records, and the series may have further members that aren't given here. A pair of members is compared in the methods that have both. The methods disagree on it if two put it in opposite orders, each by more than any stated margin, and it's otherwise too close to tell if one is within that margin. Signs are counted likewise. A percentage is null where the mean size is within the margin. Agreement between methods doesn't show that they're right.", "quantities": [{"quantity": "the harmonic wavenumber of the highest local vibrational mode of the defect's light atoms and their neighbours, in cm⁻¹", "methods_and_checks": ["Plane-wave PAW DFT in VASP, by finite displacements, in cells of 64 to 224 sites. Each method relaxes the defect itself, on one fixed lattice. A mode counts as local only outside the host's phonon bands, so a defect with none may still vibrate faster than one whose mode lies in a gap between them. Another method's value is for the mode that is highest in r²SCAN, though it may not be that method's own highest. It's r²SCAN's value times their ratio, which may be from a smaller cell or fewer k-points. A small v is a vacancy. For modes of heavier atoms, r²SCAN passed a check against 45 measured lines in semiconductors, with none in an oxide. It found no mode for one. Its harmonic values of the rest were 2.0% off on average and 9% at worst, and its changes between defects in one host were 8% off, with the right sign in 269 of the 270 that were over 3%. HSE06 was about 2% off, and PBEsol and RPBE 3 to 4% too low."], "members": [{"member": "zinc-blende GaP", "note": "In r²SCAN it lies 28% above the host's phonon bands. The light atom with the largest share is N (92%), which is nearest to Ga at 2.02 Å and Ga at 2.07 Å.", "r²SCAN": 508.0, "HSE06": 510.0, "PBEsol": 490.0, "RPBE": 496.0}, {"member": "zinc-blende InP", "note": "In r²SCAN it lies 34% above the host's phonon bands. The light atom with the largest share is N (95%), which is nearest to In at 2.22 Å and In at 2.26 Å.", "r²SCAN": 458.0, "HSE06": 470.0, "PBEsol": 446.0, "RPBE": 451.0}], "agreement": {"margin": 10.0, "all methods": {"on_each_member's_sign": {"agree": 2, "disagree": 0}, "on_each_pair's_order": {"agree": 1, "disagree": 0}}, "HSE06 against r²SCAN": {"on_each_member's_sign": {"agree": 2, "disagree": 0}, "on_each_pair's_order": {"agree": 1, "disagree": 0}, "mean_difference": 7.0, "mean_absolute_difference_as_percent_of_the_mean_size": 1.4, "mean_absolute_difference_in_changes_between_members_as_percent_of_their_mean_size": 20.0}, "PBEsol against r²SCAN": {"on_each_member's_sign": {"agree": 2, "disagree": 0}, "on_each_pair's_order": {"agree": 1, "disagree": 0}, "mean_difference": -15.0, "mean_absolute_difference_as_percent_of_the_mean_size": 3.1, "mean_absolute_difference_in_changes_between_members_as_percent_of_their_mean_size": 12.0}, "RPBE against r²SCAN": {"on_each_member's_sign": {"agree": 2, "disagree": 0}, "on_each_pair's_order": {"agree": 1, "disagree": 0}, "mean_difference": -9.5, "mean_absolute_difference_as_percent_of_the_mean_size": 2.0, "mean_absolute_difference_in_changes_between_members_as_percent_of_their_mean_size": 10.0}}}]}